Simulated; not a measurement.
{"material": "P6₃mc CdSe(10-10) on Pnma Cs₂S(101)", "family": "junctions of semiconductors and insulators", "design": {"substrate": "Cs2S", "film": "CdSe", "fit": 1}, "method": "One abrupt interface between two stoichiometric slabs in vacuum, at 0 K, with the film strained to the substrate. Indices are on the axes of each space group's standard setting. Each crystal was relaxed beforehand in r²SCAN+rVV10 in VASP. The learned potential PET-MAD ranked its faces and endings, and with D3 chose the arrangement, and but for magnetic metals and some other magnets set the film's thinning and inner displacements and each slab's far face, which DFT holds as they are. r²SCAN+rVV10 in our DFT code (PAW, 480 eV, dipole correction) relaxed up to 6 Å on each side of the interface, and the same atoms of each slab alone, for up to three pairs of endings. The values are those of the pair with the highest work of separation less the cost of its two cuts, which is the potential's less what the bare slabs gain in DFT. Band edges are those of the unstrained bulk crystals in HSE06, plus any spin–orbit shift from r²SCAN in VASP, lined up by the atoms' potentials in each slab's middle, and followed to the interface along any field there.", "check_against_measurements": {"summary": "The valence offsets were compared with published measurements on 103 pairs, whatever face was measured, and the conduction offsets on 40, many of them derived from measured gaps. They were 0.91 and 0.93 eV off (root mean square). Half of the valence offsets were within 0.38 eV, but 19 missed by over 1 eV, and the worst by 3.9 eV. Sorted afterwards, those with a face that is said to be made neutral by a partly filled plane, or with a warning of a field, did no better than predicting no change, and those with a gap of over 6 eV were about 1.2 eV off. The work and the dipole are unchecked. About a fifth of the library was added after this comparison: most of its magnets, ordered alloys and semimetals, every crystal of over 24 atoms, and those with Pr, Nd or a noble gas.", "properties": {"valence offset": {"bar": "missed, with a mean error in a change of 0.92 eV, against a bar of 0.35 and 1.76 for predicting no change", "least_change_taken_as_resolved": "0.95 eV"}, "conduction offset": {"bar": "missed, with a mean error in a change of 0.70 eV, against a bar of 0.35 and 1.42 for predicting no change", "least_change_taken_as_resolved": "0.95 eV"}}}, "warnings": ["Nothing tests how far the two crystals would react in time, or whether this interface could be grown. Other faces, endings or oxygen contents can give very different values."], "caution": "Some of these results are doubtful; see the notes after them.", "substrate": {"formula": "Cs2S", "space_group": "Pnma", "lattice_lengths_A": [8.469, 5.354, 10.415], "face": "(101)", "cells_in_the_ending": 1, "outer_planes_before_relaxing": "Cs, S at 1.5 Å, Cs at 1.9 Å, Cs at 2.5 Å", "on_the_relaxed_bare_face": "each element's outermost atom lies at a depth of 0.0 Å for Cs and 1.4 Å for S", "hse06_gap_eV": 3.22, "r2scan_rvv10_gap_without_spin_orbit_coupling_eV": 2.75, "spin_orbit_coupling_included": true, "bare_ionisation_energy_eV": 2.82, "bare_electron_affinity_eV": -0.4}, "film": {"formula": "CdSe", "space_group": "P6_3mc", "lattice_lengths_A": [4.328, 4.328, 7.049], "face": "(10-10)", "cells_in_the_ending": 1, "outer_planes_before_relaxing": "CdSe, CdSe at 1.2 Å", "on_the_relaxed_bare_face": "each element's outermost atom lies at a depth of 0.0 Å for Se and 0.9 Å for Cd", "note": "The lattice lengths are the unstrained crystal's, and the bare levels the strained film's.", "hse06_gap_eV": 1.46, "r2scan_rvv10_gap_without_spin_orbit_coupling_eV": 1.08, "spin_orbit_coupling_included": true, "bare_ionisation_energy_eV": 6.2, "bare_electron_affinity_eV": 4.74}, "fit": "5 cells of CdSe(10-10) on 2 of Cs₂S(101), with [2-423] along [010], in 143.7 Å² and 192 atoms; the film is strained by −1.8% and −4.1% in the plane and +3.3% along its normal", "values": {"valence_offset_eV": -1.5, "conduction_offset_eV": -3.26, "work_of_separation_J_per_m2": 0.39, "shortest_distance_across_A": 2.42, "interface_dipole_eV": 1.88, "alignment": "a broken gap (type III), with the lower conduction edge in CdSe and the higher valence edge in Cs₂S"}, "standard_errors": {"valence_offset_eV": 0.2, "conduction_offset_eV": 0.2, "interface_dipole_eV": 0.2}, "definitions": {"valence_offset_eV": "The film's valence edge less the substrate's.", "conduction_offset_eV": "The film's conduction edge less the substrate's.", "work_of_separation_J_per_m2": "The energy to part the interface into two relaxed slabs, with the film still strained.", "shortest_distance_across_A": "The shortest distance between an atom of the substrate and one of the film.", "interface_dipole_eV": "How far joining raises the film's levels against the substrate's, from where a common vacuum level puts them.", "standard_errors": "Rough allowances for tied endings, a field in a slab, charge in r²SCAN's bands or a semimetal's gap on the k-mesh. They aren't statistical, and leave out the method's own error."}, "search": ["the learned potential PET-MAD, with D3's dispersion, relaxed 32 placings of 2 pairs of endings, and has a work of separation of 0.52 J/m² for this one", "Cs₂S ends, before relaxing and in one cell of its face, in Cs, S at 1.5 Å, Cs at 1.9 Å, Cs at 2.5 Å", "CdSe ends, before relaxing and in one cell of its face, in CdSe, CdSe at 1.2 Å"], "other_endings": ["in the same DFT with Cs₂S ending in Cs, CsS at 2.2 Å, which ranks 0.22 J/m² behind: valence offset −1.66 eV, conduction offset −3.42 eV, dipole +2.27 eV and work of separation 0.18 J/m², with a bare ionisation energy of 2.27 eV for Cs₂S and Se–Cs nearest across (its joined cell's furthest atom, of Cd, moved 1.02 Å; less sure, for charge in r²SCAN's own bands and states deep in a bare slab's gap)"], "bonding": "shortest distance across 2.42 Å (Cd–S, the film's atom first); contacts within 1.17 times their covalent radii and 0.7 Å of both atoms' shortest: Cd–S 0.7 per nm² at 2.42 Å, Se–Cs 6.3 per nm² at 3.37–4.24 Å, Cd–Cs 3.5 per nm² at 3.77–4.17 Å", "structure": {"cell_A": [[-10.708, 0.0, 0.0], [-5.354, -13.424, 0.0], [0.0, 0.0, 57.6]], "symbols": "Cs S Cs Cs Cs S S Cs Cs Cs S Cs Cs S Cs Cs Cs S S Cs Cs Cs S Cs Cs S Cs Cs Cs S S Cs Cs Cs S Cs Cs S Cs Cs Cs S S Cs Cs Cs S Cs Cs S Cs Cs Cs S S Cs Cs Cs S Cs Cs S Cs Cs Cs S S Cs Cs Cs S Cs Cd Se Cd Se Cd Se Cd Se Cd Se Cd Se Cd Se Cd Se Cd Se Cd Se Cd Se Cd Se Cd Se Cd Se Cd Se Cd Se Cd Se Cd Se Cd Se Cd Se Cd Se Cd Se Cd Se Cd Se Cd Se Cd Se Cd Se Cd Se Cd Se Cd Se Cd Se Cd Se Cd Se Cd Se Cd Se Cd Se Cd Se Cd Se Cd Se Cd Se Cd Se Cd Se Cd Se Cd Se Cd Se Cd Se Cd Se Cd Se Cd Se Cd Se Cd Se Cd Se Cd Se Cd Se Cd Se Cd Se Cd Se Cd Se Cd Se Cd Se", "substrate_atoms": 72, "positions_from_the_learned_potential_A": [[-6.7, -5.45, 7.27], [-6.69, -2.56, 8.79], [-9.37, -0.57, 8.64], [-6.7, -10.49, 9.61], [-9.37, -4.45, 10.05], [-6.69, -7.18, 9.99], [-9.38, -11.67, 11.57], [-6.69, -1.13, 11.86], [-9.37, -8.13, 12.0], [-6.69, -5.18, 12.74], [-9.37, -3.13, 13.2], [-6.69, -10.74, 13.67], [-9.37, -0.08, 14.66], [-6.69, -7.69, 15.13], [-9.37, -5.61, 15.62], [-6.69, -2.64, 16.13], [-9.37, -9.63, 16.47], [-6.69, -12.6, 16.59], [-9.37, -3.56, 18.31], [-6.69, -6.53, 18.43], [-9.37, -0.09, 18.77], [-6.69, -10.55, 19.28], [-9.37, -8.47, 19.77], [-6.69, -2.66, 20.24], [-9.37, -5.42, 21.23], [-6.65, -13.1, 21.5], [-9.31, -11.17, 22.32], [-6.56, -7.86, 22.81], [-9.52, -1.71, 23.23], [-6.67, -4.37, 23.32], [-9.19, -8.7, 24.58], [-6.68, -11.31, 25.22], [-9.32, -5.54, 25.56], [-6.45, -2.14, 26.26], [-9.58, -0.25, 26.47], [-10.08, -10.42, 27.13], [-12.06, -5.45, 7.27], [-1.34, -2.56, 8.79], [-4.01, -0.57, 8.64], [-12.06, -10.49, 9.61], [-4.02, -4.45, 10.05], [-12.05, -7.18, 9.99], [-14.73, -11.67, 11.57], [-1.34, -1.13, 11.86], [-4.01, -8.13, 12.0], [-12.04, -5.18, 12.74], [-4.02, -3.13, 13.2], [-12.05, -10.74, 13.67], [-4.02, -0.08, 14.66], [-12.05, -7.69, 15.13], [-4.02, -5.61, 15.62], [-1.34, -2.64, 16.13], [-4.02, -9.63, 16.47], [-12.05, -12.6, 16.59], [-4.02, -3.56, 18.31], [-12.05, -6.53, 18.43], [-4.02, -0.09, 18.77], [-12.05, -10.55, 19.28], [-4.02, -8.47, 19.77], [-1.34, -2.66, 20.24], [-4.02, -5.42, 21.23], [-12.14, -13.08, 21.42], [-14.81, -11.0, 21.98], [-11.9, -7.95, 22.76], [-3.99, -1.72, 22.84], [-12.04, -4.39, 23.33], [-3.8, -9.07, 24.6], [-12.32, -12.04, 24.53], [-3.83, -5.93, 25.57], [-1.7, -2.13, 26.29], [-9.41, -13.3, 25.48], [-14.15, -10.54, 27.42], [-10.84, -6.19, 49.39], [-9.41, -8.01, 50.33], [-10.64, -9.8, 48.88], [-9.0, -11.91, 48.61], [-9.52, -4.5, 46.1], [-7.91, -6.56, 46.29], [-9.04, -8.47, 44.88], [-7.41, -10.53, 44.82], [-11.18, -5.78, 42.31], [-9.56, -7.85, 42.37], [-10.64, -9.81, 41.0], [-9.02, -11.87, 40.95], [-9.57, -4.44, 38.44], [-7.95, -6.51, 38.49], [-9.04, -8.47, 37.13], [-7.41, -10.53, 37.08], [-11.18, -5.78, 34.57], [-9.56, -7.85, 34.62], [-10.59, -9.87, 33.35], [-8.96, -11.93, 33.09], [-9.72, -4.4, 30.67], [-8.06, -6.54, 30.88], [-8.54, -8.98, 30.3], [-7.14, -10.75, 29.17], [-4.42, -0.82, 49.39], [-2.98, -2.64, 50.33], [-4.21, -4.43, 48.88], [-13.28, -6.54, 48.61], [-8.45, -12.55, 46.1], [-1.48, -1.19, 46.29], [-2.61, -3.1, 44.88], [-11.69, -5.16, 44.82], [-4.75, -0.41, 42.31], [-3.13, -2.48, 42.37], [-4.22, -4.44, 41.0], [-13.3, -6.5, 40.95], [-8.5, -12.49, 38.44], [-1.52, -1.14, 38.49], [-2.61, -3.1, 37.13], [-11.69, -5.16, 37.08], [-4.75, -0.41, 34.57], [-3.13, -2.48, 34.62], [-4.15, -4.52, 33.4], [-13.25, -6.56, 33.14], [-8.33, -12.7, 30.58], [-1.12, -1.15, 30.6], [-2.23, -3.41, 30.15], [-11.62, -5.27, 28.99], [-14.06, -8.87, 49.39], [-12.62, -10.7, 50.33], [-13.85, -12.48, 48.88], [-6.86, -1.17, 48.61], [-12.73, -7.18, 46.1], [-11.12, -9.24, 46.29], [-12.25, -11.16, 44.88], [-10.62, -13.21, 44.82], [-3.68, -8.47, 42.31], [-12.77, -10.53, 42.37], [-13.86, -12.5, 41.0], [-6.87, -1.13, 40.95], [-12.78, -7.12, 38.44], [-11.16, -9.19, 38.49], [-12.25, -11.16, 37.13], [-10.62, -13.21, 37.08], [-3.68, -8.47, 34.57], [-12.77, -10.53, 34.62], [-13.87, -12.52, 33.31], [-6.88, -1.14, 33.22], [-12.73, -7.07, 30.59], [-11.1, -9.23, 30.76], [-11.88, -11.68, 30.46], [-10.49, -13.42, 29.24], [-7.63, -3.5, 49.39], [-6.19, -5.33, 50.33], [-7.42, -7.12, 48.88], [-5.79, -9.22, 48.61], [-6.31, -1.81, 46.1], [-4.7, -3.87, 46.29], [-5.83, -5.79, 44.88], [-4.2, -7.85, 44.82], [-7.96, -3.1, 42.31], [-6.34, -5.17, 42.37], [-7.43, -7.13, 41.0], [-5.8, -9.19, 40.95], [-6.36, -1.76, 38.44], [-4.74, -3.82, 38.49], [-5.83, -5.79, 37.13], [-4.2, -7.85, 37.08], [-7.96, -3.1, 34.57], [-6.34, -5.17, 34.62], [-7.4, -7.16, 33.37], [-5.78, -9.22, 33.17], [-6.44, -1.76, 30.72], [-4.65, -3.76, 30.9], [-5.64, -6.03, 30.28], [-4.18, -7.82, 29.26], [-6.56, -11.56, 49.39], [-15.83, -13.38, 50.33], [-1.0, -1.75, 48.88], [-10.07, -3.85, 48.61], [-5.24, -9.87, 46.1], [-14.33, -11.93, 46.29], [-10.11, -0.42, 44.88], [-8.48, -2.48, 44.82], [-6.89, -11.15, 42.31], [-15.98, -13.22, 42.37], [-1.01, -1.76, 41.0], [-10.09, -3.82, 40.95], [-5.29, -9.81, 38.44], [-14.37, -11.88, 38.49], [-10.11, -0.42, 37.13], [-8.48, -2.48, 37.08], [-6.89, -11.15, 34.57], [-15.98, -13.22, 34.62], [-1.0, -1.73, 33.25], [-10.1, -3.83, 33.19], [-5.14, -9.84, 30.71], [-14.41, -12.09, 30.73], [-9.62, -0.72, 28.88], [-8.2, -2.92, 29.2]], "relaxed_positions_A": [[-6.7, -5.45, 7.27], [-6.69, -2.56, 8.79], [-9.37, -0.57, 8.64], [-6.7, -10.49, 9.61], [-9.37, -4.45, 10.05], [-6.69, -7.18, 9.99], [-9.38, -11.67, 11.57], [-6.69, -1.13, 11.86], [-9.37, -8.13, 12.0], [-6.69, -5.18, 12.74], [-9.37, -3.13, 13.2], [-6.69, -10.74, 13.67], [-9.37, -0.08, 14.66], [-6.69, -7.69, 15.13], [-9.37, -5.61, 15.62], [-6.69, -2.64, 16.13], [-9.37, -9.63, 16.47], [-6.69, -12.6, 16.59], [-9.37, -3.56, 18.31], [-6.69, -6.53, 18.43], [-9.37, -0.09, 18.77], [-6.69, -10.55, 19.28], [-9.37, -8.47, 19.77], [-6.69, -2.66, 20.24], [-9.37, -5.42, 21.23], [-6.66, -13.08, 21.62], [-9.35, -11.11, 22.22], [-6.6, -7.89, 22.74], [-9.52, -1.67, 23.16], [-6.66, -4.39, 23.37], [-9.24, -8.72, 24.58], [-6.71, -11.36, 25.05], [-9.36, -5.51, 25.46], [-6.53, -2.19, 26.15], [-9.59, -0.23, 26.48], [-10.05, -10.41, 27.11], [-12.06, -5.45, 7.27], [-1.34, -2.56, 8.79], [-4.01, -0.57, 8.64], [-12.06, -10.49, 9.61], [-4.02, -4.45, 10.05], [-12.05, -7.18, 9.99], [-14.73, -11.67, 11.57], [-1.34, -1.13, 11.86], [-4.01, -8.13, 12.0], [-12.04, -5.18, 12.74], [-4.02, -3.13, 13.2], [-12.05, -10.74, 13.67], [-4.02, -0.08, 14.66], [-12.05, -7.69, 15.13], [-4.02, -5.61, 15.62], [-1.34, -2.64, 16.13], [-4.02, -9.63, 16.47], [-12.05, -12.6, 16.59], [-4.02, -3.56, 18.31], [-12.05, -6.53, 18.43], [-4.02, -0.09, 18.77], [-12.05, -10.55, 19.28], [-4.02, -8.47, 19.77], [-1.34, -2.66, 20.24], [-4.02, -5.42, 21.23], [-12.13, -13.09, 21.48], [-14.79, -10.99, 21.94], [-11.94, -7.94, 22.69], [-4.01, -1.68, 22.85], [-12.04, -4.37, 23.36], [-3.84, -9.06, 24.59], [-12.31, -11.98, 24.53], [-3.89, -5.87, 25.41], [-1.7, -2.19, 26.18], [-9.45, -13.34, 25.63], [-14.19, -10.5, 27.37], [-10.83, -6.2, 49.42], [-9.39, -8.03, 50.36], [-10.62, -9.82, 48.91], [-8.98, -11.92, 48.64], [-9.5, -4.51, 46.14], [-7.89, -6.57, 46.32], [-9.02, -8.49, 44.91], [-7.39, -10.55, 44.85], [-11.16, -5.8, 42.34], [-9.54, -7.87, 42.4], [-10.63, -9.83, 41.03], [-9.0, -11.89, 40.98], [-9.55, -4.46, 38.47], [-7.93, -6.52, 38.52], [-9.02, -8.49, 37.16], [-7.39, -10.55, 37.11], [-11.16, -5.8, 34.6], [-9.54, -7.87, 34.65], [-10.58, -9.89, 33.36], [-8.94, -11.96, 33.12], [-9.69, -4.38, 30.68], [-8.06, -6.54, 30.9], [-8.57, -8.98, 30.27], [-7.13, -10.74, 29.2], [-4.4, -0.84, 49.42], [-2.97, -2.66, 50.36], [-4.2, -4.45, 48.91], [-13.27, -6.55, 48.64], [-8.43, -12.57, 46.14], [-1.47, -1.2, 46.32], [-2.6, -3.12, 44.91], [-11.68, -5.18, 44.85], [-4.74, -0.43, 42.34], [-3.12, -2.5, 42.4], [-4.2, -4.46, 41.03], [-13.28, -6.52, 40.98], [-8.48, -12.51, 38.47], [-1.51, -1.15, 38.52], [-2.6, -3.12, 37.16], [-11.68, -5.18, 37.11], [-4.74, -0.43, 34.6], [-3.12, -2.5, 34.65], [-4.14, -4.52, 33.39], [-13.24, -6.57, 33.18], [-8.34, -12.7, 30.55], [-1.12, -1.16, 30.63], [-2.23, -3.42, 30.13], [-11.59, -5.29, 29.06], [-14.04, -8.89, 49.42], [-12.6, -10.72, 50.36], [-13.83, -12.5, 48.91], [-6.84, -1.18, 48.64], [-12.72, -7.2, 46.14], [-11.11, -9.26, 46.32], [-12.24, -11.17, 44.91], [-10.61, -13.23, 44.85], [-3.66, -8.48, 42.34], [-12.75, -10.55, 42.4], [-13.84, -12.51, 41.03], [-6.86, -1.15, 40.98], [-12.77, -7.14, 38.47], [-11.15, -9.21, 38.52], [-12.24, -11.17, 37.16], [-10.61, -13.23, 37.11], [-3.66, -8.48, 34.6], [-12.75, -10.55, 34.65], [-13.87, -12.53, 33.31], [-6.86, -1.15, 33.26], [-12.73, -7.08, 30.61], [-11.11, -9.24, 30.8], [-11.88, -11.7, 30.44], [-10.48, -13.41, 29.2], [-7.62, -3.52, 49.42], [-6.18, -5.35, 50.36], [-7.41, -7.13, 48.91], [-5.77, -9.24, 48.64], [-6.29, -1.83, 46.14], [-4.68, -3.89, 46.32], [-5.81, -5.8, 44.91], [-4.18, -7.86, 44.85], [-7.95, -3.11, 42.34], [-6.33, -5.18, 42.4], [-7.42, -7.14, 41.03], [-5.79, -9.2, 40.98], [-6.34, -1.77, 38.47], [-4.72, -3.84, 38.52], [-5.81, -5.8, 37.16], [-4.18, -7.86, 37.11], [-7.95, -3.11, 34.6], [-6.33, -5.18, 34.65], [-7.39, -7.18, 33.38], [-5.76, -9.23, 33.21], [-6.43, -1.71, 30.72], [-4.65, -3.74, 30.91], [-5.64, -6.01, 30.27], [-4.17, -7.83, 29.32], [-6.55, -11.57, 49.42], [-15.81, -13.4, 50.36], [-0.98, -1.76, 48.91], [-10.05, -3.87, 48.64], [-5.22, -9.88, 46.14], [-14.32, -11.94, 46.32], [-10.09, -0.43, 44.91], [-8.47, -2.49, 44.85], [-6.88, -11.17, 42.34], [-15.96, -13.24, 42.4], [-0.99, -1.78, 41.03], [-10.07, -3.83, 40.98], [-5.27, -9.83, 38.47], [-14.36, -11.89, 38.52], [-10.09, -0.43, 37.16], [-8.47, -2.49, 37.11], [-6.88, -11.17, 34.6], [-15.96, -13.24, 34.65], [-0.99, -1.74, 33.24], [-10.09, -3.84, 33.23], [-5.13, -9.86, 30.72], [-14.41, -12.1, 30.75], [-9.63, -0.72, 28.85], [-8.18, -2.9, 29.24]], "largest_force_eV_per_A": 0.043}, "notes_on_the_results": {"warnings": ["In r²SCAN's narrower gaps the two crystals' bands overlap, so charge that passes between them may make the offsets too small.", "The joined cell has rearranged, moving an atom of Cd in CdSe by 1.2 Å, and another search could end elsewhere."]}, "run_times": ["structure search with the learned potential PET-MAD and D3 (192 atoms): 305 s on 16 vCPUs (AMD EPYC).", "r²SCAN+rVV10 potentials and edges of a bulk crystal in our DFT code, 2 runs (4 to 12 atoms): 6 to 11 s each on 16 vCPUs (AMD EPYC).", "HSE06 band edges of a bulk crystal in our DFT code, 2 runs (4 to 12 atoms): 7 to 26 s each on 16 vCPUs (AMD EPYC, Intel Xeon).", "r²SCAN+rVV10 relaxation of a slab in our DFT code, 5 runs (72 to 192 atoms): 145 to 2,460 s each on 16 vCPUs (Intel Xeon).", "r²SCAN+rVV10 single point of a slab in our DFT code, 5 runs (72 to 192 atoms): 35 to 1,009 s each on 16 vCPUs (AMD EPYC, Intel Xeon)."]}